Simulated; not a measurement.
{"formula": "InMo4S8", "space_group": "F-43m", "property": "Bader charges", "method": {"name": "r²SCAN, with Bader's analysis of the density", "program": "our DFT code", "known_error": "In our tests on over 100 crystals, our DFT code's and VASP's mean charges of an element differed by 0.01 e in the median, and by about 0.3 e at most, in perchlorates, where our DFT code's match a calculation with all the electrons."}, "notes": ["Sites are numbered by element in the order of the structure's list, and are given only where an element's atoms differ by 0.05 e or more.", "A Bader charge is not an oxidation state: in a salt it's usually smaller, and in an alloy it also counts how the atoms share the space.", "Our own script averages the atoms' charges, and gives any maximum of the density on a bond between two like atoms of a non-metal or metalloid to those atoms.", "The remaining notes are on the crystal's structure and ground state.", "r²SCAN can choose the wrong magnetic order, or give one to a crystal that really has none."], "caution": "The crystal's structure or ground state is in some doubt; see the notes after the results.", "values": {"mean_charges_e": {"In": 1.34, "Mo": 1.29, "S": -0.81}, "charges_of_unlike_sites_e": {"S1": -0.9, "S2": -0.73}, "mean_basin_volumes_Å3": {"In": 17.7, "Mo": 13.1, "S": 21.9}}, "structure": {"cell": {"a": 9.938}, "sites": [["In", "4a", 0, 0, 0], ["Mo", "16e", 0.3988, 0.3988, 0.3988], ["S", "16e", 0.1407, 0.1407, 0.1407], ["S", "16e", 0.6313, 0.6313, 0.6313]], "relaxed_in": "r²SCAN", "starting_structure": "a guess, made by putting other elements into a known structure and scaling its cell"}, "ground_state": {"method": "r²SCAN", "program": "our DFT code", "energy_above_hull_meV_per_atom": 17, "magnetic_order": "ferromagnetic", "kind_of_order_is_decided_in_this_method": false}, "notes_on_the_results": {"notes": ["The remaining notes are on the crystal's structure and ground state.", "The magnetic order is undecided, since the lowest states are too close to rank with confidence.", "A distortion to a lower symmetry strains the crystal by up to 1.0% and shifts atoms by up to 0.04 Å, which is averaged out in the structure that is given.", "In r²SCAN, a gap as narrow as this crystal's is often half the real one, or less."]}, "run_times": {"this_property": ["Our DFT code, r²SCAN single point with Bader charges (13 atoms, 192 k-points, spin-polarised): 36 s on 16 vCPUs (AMD EPYC)."]}}